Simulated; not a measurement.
{"formula": "Y2Pt8Sb", "space_group": "Amm2", "property": "Bader charges", "method": {"name": "r²SCAN, with Bader's analysis of the density", "program": "our DFT code", "known_error": "In our tests on over 100 crystals, our DFT code's and VASP's mean charges of an element differed by 0.01 e in the median, and by about 0.3 e at most, in perchlorates, where our DFT code's match a calculation with all the electrons."}, "notes": ["Sites are numbered by element in the order of the structure's list, and are given only where an element's atoms differ by 0.05 e or more.", "A Bader charge is not an oxidation state: in a salt it's usually smaller, and in an alloy it also counts how the atoms share the space.", "Our own script averages the atoms' charges, and gives any maximum of the density on a bond between two like atoms of a non-metal or metalloid to those atoms.", "Electrons between the atoms, as in an electride, count as an atom's unless the density has a maximum there.", "The values leave out spin–orbit coupling."], "structure": {"cell": {"a": 4.259, "b": 17.435, "c": 5.702}, "sites": [["Y", "4d", 0, 0.1318, 0], ["Pt", "2a", 0, 0, 0.3841], ["Pt", "2b", 0.5, 0, 0.0855], ["Pt", "4d", 0, 0.2034, 0.4686], ["Pt", "4e", 0.5, 0.1169, 0.4008], ["Pt", "4e", 0.5, 0.2405, 0.7205], ["Sb", "2b", 0.5, 0, 0.6617]], "relaxed_in": "r²SCAN", "starting_structure": "a guess, made by putting other elements into a structure that a learned potential had relaxed, and scaling its cell"}, "values": {"mean_charges_e": {"Y": 1.92, "Pt": -0.57, "Sb": 0.69}, "charges_of_unlike_sites_e": {"Pt1": -0.57, "Pt2": -1.02, "Pt3": -0.52, "Pt4": -0.51, "Pt5": -0.45}, "mean_basin_volumes_Å3": {"Y": 15.3, "Pt": 20.1, "Sb": 20.6}}, "ground_state": {"method": "r²SCAN", "program": "our DFT code", "energy_above_hull_meV_per_atom": 88, "magnetic_order": "none"}, "run_times": {"this_property": ["Our DFT code, r²SCAN single point with Bader charges (11 atoms, 384 k-points): 98 s on 4 vCPUs (Intel Xeon)."]}}